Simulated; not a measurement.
{"subject": "Segregation of C to the Σ19 (116)[1-10] symmetric tilt boundary of W (bcc)", "series": ["Guests at the Σ19 (116)[1-10] symmetric tilt boundary of W (bcc), in which the guest changes", "C at the grain boundaries of W (bcc), in which the boundary changes", "C at the Σ19 (116)[1-10] symmetric tilt boundary of bcc metals, in which the host changes"], "method": "Plane-wave PAW r²SCAN, at a cutoff of 390 eV, with no spin–orbit coupling, zero-point energy or entropy. The periodic cell has 100 sites and one guest for every 0.62 nm² of the boundary, 8.2 Å from its images. Its size is fixed, and its second boundary, whose atoms are held, is 13.2 Å away. The learned potential PET-MAD proposed forms at the boundary from 78 starts. r²SCAN relaxed 7 of those forms, mostly the likeliest to be lowest. The perfect crystal, in a cell of 128 sites, was searched likewise. The starts had the guest both on sites and in holes, and an atom that it replaces goes to the perfect crystal. A guest beside a vacancy wasn't tried, and a large one may lie lower there. Relaxations ran to 0.015 eV/Å, looser than the program's default, on 6 k-points with a Gaussian smearing of 0.25 eV. Each energy is a single point on 33 k-points, at a smearing of 0.15 eV, with a search for lower electronic states, extrapolated to no smearing. In those the program solves a few k-points and interpolates to the rest, which isn't its default, and the search's trials take a coarser mesh. The other cells' meshes are about as dense. The other methods are such single points on r²SCAN's lowest structures, scaled to their own volume of W: PBEsol (390 eV, lengths × 0.9952) and RPBE (390 eV, lengths × 1.0091). Neighbours are an element's atoms up to 1.25 times as far as its nearest. A segregation energy is a form's energy less that of the guest's lowest form in the perfect crystal, so a negative one means that the boundary binds it. Whether the guest would dissolve or precipitate isn't tested.", "known_errors": "In our tests on 14 cases in metals, twice the area moved the lowest segregation energy by 0.04 eV on average (6% of the mean size, and at most 0.20 eV), and the change in the work of separation by 0.05 eV on average (5% of the mean size, and at most 0.39 eV). Harder searches on other potentials found a form over 0.05 eV lower, in the bulk or at the boundary, in none of 40 random cases, and on the faces in 1 of 40.", "lab_check": "This sort missed its lab check, of segregation energies in metals. Differences between guests' enthalpies in one metal were off by 0.43 eV, or 139% of their measured size. The median of three of our higher-energy boundaries stood for a polycrystal. Ours is the lowest site's energy at 0 K, while a measurement is made hot, and averages over many sites.", "clean_boundary": {"method": "r²SCAN", "crystal": "bcc", "sigma": 19, "disorientation_deg": 26.53, "energy_J_m2": 2.741, "excess_volume_A": 0.34, "work_of_separation_J_m2": 5.56, "roomiest_hole_radius_A": 2.26, "roomiest_hole_radius_in_the_bulk_A": 1.77, "repeat_in_coincidence_cells": 1, "found_by": "A search of 2,143 trials on interatomic potentials, ranked by the learned PET-MAD, varied the grains' slide, the boundary's number of atoms and its repeat, at the crystal's composition. r²SCAN relaxed the lowest candidates, and this is the lowest of those that ended soundly, or the simplest that ties with it."}, "in_the_perfect_crystal": [{"form": "interstitial", "r²SCAN": {"nearest_site_of_the_clean_cell_A": 1.58, "guest_to_neighbours_A": {"W": [1.93, 1.93, 2.2, 2.2, 2.2, 2.2]}, "guest_Voronoi_volume_A3": 9.3, "largest_move_of_the_host_A": 0.35, "guest_Bader_charge_e": -1.72}}, {"form": "in place of W", "r²SCAN": {"site_without_the_guest": {"neighbours": "14 W at a mean 2.92 Å", "Voronoi_volume_A3": 15.9}, "guest_off_that_site_A": 1.31, "guest_to_neighbours_A": {"W": [2.12, 2.14, 2.14, 2.14, 2.14]}, "guest_Voronoi_volume_A3": 13.2, "largest_move_of_the_host_A": 0.26, "guest_Bader_charge_e": -1.48, "above_the_lowest_eV": 1.44}}], "at_the_boundary": [{"form": "interstitial, 0.5 Å from the plane", "such_places_per_nm2": 3.23, "r²SCAN": {"nearest_site_of_the_clean_cell_A": 2.18, "guest_to_neighbours_A": {"W": [2.17, 2.17, 2.24, 2.26, 2.28, 2.44, 2.45]}, "guest_Voronoi_volume_A3": 10.8, "largest_move_of_the_host_A": 0.23, "guest_Bader_charge_e": -1.62, "segregation_energy_eV": -2.85}}, {"form": "interstitial, 2.3 Å from the plane", "such_places_per_nm2": 3.23, "r²SCAN": {"nearest_site_of_the_clean_cell_A": 1.28, "guest_to_neighbours_A": {"W": [2.1, 2.15, 2.17, 2.21, 2.22, 2.24]}, "guest_Voronoi_volume_A3": 10.7, "largest_move_of_the_host_A": 0.82, "guest_Bader_charge_e": -1.68, "segregation_energy_eV": -2.57}}, {"form": "interstitial, 1.3 Å from the plane", "such_places_per_nm2": 3.23, "r²SCAN": {"nearest_site_of_the_clean_cell_A": 2.0, "guest_to_neighbours_A": {"W": [2.13, 2.15, 2.19, 2.19, 2.19, 2.25]}, "guest_Voronoi_volume_A3": 10.7, "largest_move_of_the_host_A": 0.19, "guest_Bader_charge_e": -1.66, "segregation_energy_eV": -2.57}}, {"form": "interstitial, 2.8 Å from the plane", "such_places_per_nm2": 3.23, "r²SCAN": {"nearest_site_of_the_clean_cell_A": 1.17, "guest_to_neighbours_A": {"W": [2.11, 2.15, 2.17, 2.21, 2.22, 2.22]}, "guest_Voronoi_volume_A3": 10.6, "largest_move_of_the_host_A": 0.95, "guest_Bader_charge_e": -1.68, "segregation_energy_eV": -2.23}}, {"form": "interstitial, 0.4 Å from the plane", "such_places_per_nm2": 6.46, "r²SCAN": {"nearest_site_of_the_clean_cell_A": 1.85, "guest_to_neighbours_A": {"W": [2.07, 2.07, 2.07, 2.11, 2.33]}, "guest_Voronoi_volume_A3": 12.2, "largest_move_of_the_host_A": 0.24, "guest_Bader_charge_e": -1.49, "segregation_energy_eV": -2.18}}, {"form": "interstitial, 1.5 Å from the plane", "such_places_per_nm2": 6.46, "r²SCAN": {"nearest_site_of_the_clean_cell_A": 1.42, "guest_to_neighbours_A": {"W": [2.08, 2.09, 2.1, 2.1, 2.21]}, "guest_Voronoi_volume_A3": 12.2, "largest_move_of_the_host_A": 1.11, "guest_Bader_charge_e": -1.48, "segregation_energy_eV": -1.88}}], "lowest_form": {"segregation_energy_eV": {"r²SCAN": -2.85, "PBEsol": -2.83, "RPBE": -2.54}, "agreement": "The methods agree on the sign. In r²SCAN, PBEsol and RPBE the boundary binds the guest. They span 0.31 eV, or 11% of the largest."}, "cohesion": {"method": "The cell is parted at the weakest cut that was found for the clean boundary (others may be as weak) by 13 Å of vacuum, with a dipole correction, and relaxed. The change in the work of separation is the guest's energy on the faces less that in its lowest form at the boundary (Rice and Wang's measure), so a positive one strengthens it and a negative one embrittles it. This is ideal brittle parting, with no plasticity, and it matters only as far as the guest gathers there. r²SCAN relaxed 3 of the potential's forms on the faces.", "lab_check": "This sort passed its lab check, of the sign of a guest's effect on cohesion in metals. Most of those measurements are loose, and the size of the change is unchecked.", "doubts": ["Some of these results are doubtful; see the notes after them."], "with_the_guest_in_its_lowest_form_on_or_just_under_either_face": {"form": "added, 0.2 Å beyond the outermost plane of a face", "r²SCAN": {"guest_to_neighbours_A": {"W": [2.15, 2.15, 2.19, 2.23, 2.23]}, "largest_move_of_the_host_A": 0.27, "guest_Bader_charge_e": -1.53, "change_in_work_function_eV": 0.01, "segregation_energy_eV": -3.61}, "change_in_work_of_separation_eV_per_guest": {"r²SCAN": -0.76, "PBEsol": -0.64, "RPBE": -0.78}, "at_this_coverage": {"r²SCAN": {"J_m2": -0.2, "percent_of_the_clean_work": -3.5}}, "agreement": "The methods agree on the sign. In r²SCAN, PBEsol and RPBE it lowers the work of separation of the boundary. They span 0.14 eV, or 18% of the largest."}, "with_the_guest_left_where_that_cut_finds_it": {"form": "added, 0.3 Å beneath the outermost plane of a face, though open to the vacuum", "r²SCAN": {"guest_to_neighbours_A": {"W": [2.13, 2.13, 2.17, 2.21, 2.34]}, "largest_move_of_the_host_A": 0.28, "guest_Bader_charge_e": -1.54, "change_in_work_function_eV": -0.04, "segregation_energy_eV": -3.1}, "change_in_work_of_separation_eV_per_guest": {"r²SCAN": -0.25, "PBEsol": -0.19, "RPBE": -0.31}, "at_this_coverage": {"r²SCAN": {"J_m2": -0.06, "percent_of_the_clean_work": -1.2}}, "agreement": "The methods agree on the sign. In r²SCAN, PBEsol and RPBE it lowers the work of this parting, which isn't the easiest. They span 0.12 eV, or 39% of the largest."}, "notes_on_the_results": {"doubts": ["In r²SCAN, on the faces, the cell without the guest is magnetic, which may be an artefact."]}}, "structure": {"about": "The lowest form at the boundary, relaxed in r²SCAN, in Å, from the guest outwards. The boundary is normal to z.", "cell": [[4.482, 6.907, 0.0], [-4.482, 6.907, 0.0], [0.0, 0.0, 26.375]], "atoms": "C 0.00 0.00 0.00; W -2.15 0.10 -0.30; W 2.15 0.10 -0.30; W 0.00 0.49 -2.19; W 0.00 0.48 2.20; W 0.00 2.28 0.05; W 0.00 -2.05 -1.31; W 0.00 -2.03 1.38; W 2.29 -2.50 0.06; W -2.29 -2.50 0.06; W -2.25 2.50 1.72; W 2.25 2.50 1.72; W 2.24 2.56 -1.68; W -2.24 2.56 -1.68; W 2.24 -1.69 -2.76; W -2.24 -1.69 -2.76; W 2.23 -1.71 2.83; W -2.24 -1.71 2.83; W 0.00 3.00 -3.23; W 2.25 0.82 -3.71; W -2.25 0.82 -3.71; W 0.00 2.96 3.29; W 2.24 0.79 3.78; W -2.24 0.79 3.78; W 0.00 -1.35 -4.27; W 0.00 -1.38 4.34; W 0.00 -4.60 0.04; W 0.00 4.86 -1.33; W 0.00 4.84 1.43; W 0.00 -3.92 -3.22; W 0.00 -3.96 3.28; W 0.00 1.19 -5.28; W 0.00 1.15 5.34; W 2.24 3.37 -4.76; W -2.24 3.37 -4.76; W 2.24 3.33 4.82; W -2.24 3.33 4.82; W 2.24 -0.99 -5.79; W -2.24 -0.99 -5.79; W 2.24 -1.03 5.86; W -2.24 -1.03 5.86; W 0.00 -6.43 -2.12; W 0.00 -6.44 2.20; W 0.00 5.57 -4.27; W 0.00 5.54 4.35; W 0.00 -3.17 -6.32; W 0.00 -3.21 6.37; W 2.24 1.55 -6.81; W -2.24 1.56 -6.81; W 0.00 3.74 -6.31; W 0.00 -0.62 -7.33; W 0.00 3.69 6.37; W 2.24 1.51 6.88; W -2.24 1.51 6.88; W 0.00 -0.68 7.39; W 0.00 -5.71 -5.27; W 0.00 -5.75 5.34; W 0.00 1.93 -8.37; W 0.00 1.87 8.42; W -2.24 -2.80 -7.85; W 2.24 -2.80 -7.85; W 2.24 -2.86 7.92; W -2.24 -2.86 7.92; W 2.24 -0.28 -8.83; W -2.24 -0.28 -8.83; W 2.24 -0.33 8.91; W -2.24 -0.33 8.91; W 0.00 6.28 -7.33; W 0.00 6.23 7.40; W 0.00 -2.44 -9.42; W 0.00 -4.98 -8.37; W 0.00 -2.51 9.47; W 0.00 -5.04 8.42; W 0.00 0.07 -10.34; W 0.00 0.01 10.41; W 2.24 2.32 -9.90; W -2.24 2.32 -9.90; W 0.00 4.47 -9.42; W 0.00 4.40 9.47; W 2.24 2.23 9.97; W -2.24 2.23 9.97; W 2.24 -2.10 -10.99; W -2.24 -2.10 -10.99; W 2.24 -2.16 11.07; W -2.24 -2.16 11.07; W 0.00 2.63 11.51; W 0.00 2.76 -11.52; W 2.24 0.45 -11.74; W -2.24 0.45 -11.74; W 2.24 0.37 11.87; W -2.24 0.36 11.87; W 0.00 -4.14 -11.52; W 0.00 -4.28 11.51; W 0.00 -6.84 -10.35; W 0.00 -6.89 10.42; W 0.00 -1.86 12.70; W 0.00 0.73 -13.11; W 2.24 2.93 -13.12; W -2.24 2.93 -13.12; W 0.00 5.04 12.70; W 0.00 -6.18 -13.11"}, "run_times": ["relaxations with the learned potential PET-MAD, which propose the guest's sites, 4 runs (100 to 128 atoms): 58 to 124 s each on 16 vCPUs (AMD EPYC, Intel Xeon).", "r²SCAN relaxation, 22 runs (99 to 129 atoms): 101 to 742 s each on 8 vCPUs (AMD EPYC, AMD EPYC 9755, Intel Xeon, Intel Xeon 6975P-C).", "r²SCAN single point, with a search for lower electronic states, in the DFT code (128 atoms): 259 s on 16 vCPUs (AMD EPYC).", "r²SCAN single point, with a search for lower electronic states, in the DFT code, 2 runs (128 to 129 atoms): 32 to 33 s each on one H200.", "PBEsol stresses of the perfect crystal, for its lattice, in the DFT code (1 atoms): 4 s on 16 vCPUs (AMD EPYC).", "PBEsol single point, with a search for lower electronic states, in the DFT code, 4 runs (100 to 129 atoms): 13 to 45 s each on one H100.", "PBEsol single point, with a search for lower electronic states, in the DFT code (128 atoms): 15 s on one H200.", "RPBE stresses of the perfect crystal, for its lattice, in the DFT code (1 atoms): 5 s on 16 vCPUs (AMD EPYC).", "RPBE single point, with a search for lower electronic states, in the DFT code, 2 runs (128 to 129 atoms): 14 to 19 s each on one H200.", "r²SCAN single point, with a search for lower electronic states, in the DFT code, 7 runs (100 to 101 atoms): 553 to 2,480 s each on 8 vCPUs (AMD EPYC, Intel Xeon).", "PBEsol single point, with a search for lower electronic states, in the DFT code, 2 runs (100 to 101 atoms): 365 to 538 s each on 8 vCPUs (AMD EPYC, AMD EPYC 9755).", "RPBE single point, with a search for lower electronic states, in the DFT code, 2 runs (100 to 101 atoms): 386 to 637 s each on 8 vCPUs (AMD EPYC, AMD EPYC 9755).", "r²SCAN single point, with a search for lower electronic states, in the DFT code, 3 runs (100 to 101 atoms): 87 to 100 s each on one H100.", "RPBE single point, with a search for lower electronic states, in the DFT code, 3 runs (100 to 101 atoms): 38 to 40 s each on one H100."]}